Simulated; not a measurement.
{"series": "The ideal strength of fcc Al in shear on (1 1 1) along [1 1 -2], by pressure", "what_changes": "the hydrostatic pressure", "about": "These values are gathered from the members' own records, and the series may have further members that aren't given here. A pair of members is compared in the methods that have both. The methods disagree on it if two put it in opposite orders, each by more than any stated margin, and it's otherwise too close to tell if one is within that margin. Signs are counted likewise. A percentage is null where the mean size is within the margin. Agreement between methods doesn't show that they're right.", "quantities": [{"quantity": "the peak stress, in GPa", "methods_and_checks": [{"for": ["-2 GPa", "4 GPa", "8 GPa"], "about": "The ideal strength is the first peak of the true stress against the engineering strain, along a path that keeps the cell's periodicity and the symmetry that the load leaves. It is an upper bound for a crystal with no defects, and real ones usually fail far below it. Each functional followed its own path in VASP 6.6.1 (a patched build). Values of this sort haven't been checked against measurements."}, {"for": ["0 GPa"], "about": "The ideal strength is the first peak of the true stress against the engineering strain, along a path that keeps the cell's periodicity and the symmetry that the load leaves. It is an upper bound for a crystal with no defects, and real ones usually fail far below it. Each functional followed its own path in VASP 6.6.1 (a patched build). On the cases calculated so far, the main method missed its check against published measurements, most of them taken from abstracts or at second hand: a crystal's lowest limit in shear differed from the stress at an indenter's first pop-in by 38% (1.9 GPa) at the median of 22 crystals, and was the higher in 12, and the order was right in 83% of the pairs whose measurements differ by over 30%."}], "members": [{"member": "-2 GPa", "note": "In r²SCAN the path becomes unstable at about 15.3% strain and 3.59 GPa, which is 94% of its highest stress, by a soft phonon at q = (0.5, 0.5, 0.5). Beyond that the crystal would leave this path. It may fail there, or turn into a less symmetric form that carries more, which wasn't followed.", "r2SCAN": 3.81, "PBEsol": 2.99, "RPBE": 2.67}, {"member": "0 GPa", "note": "In r²SCAN the path becomes unstable at about 15.3% strain and 3.93 GPa, which is 95% of its highest stress, by a soft phonon at q = (0.5, 0.5, 0.5). Beyond that the crystal would leave this path. It may fail there, or turn into a less symmetric form that carries more, which wasn't followed.", "r2SCAN": 4.15, "PBEsol": 3.36, "RPBE": 3.06}, {"member": "4 GPa", "note": "In r²SCAN the path becomes unstable at about 15.5% strain and 4.56 GPa, which is 97% of its highest stress, by a soft phonon at q = (0.5, 0.5, 0.5). Beyond that the crystal would leave this path. It may fail there, or turn into a less symmetric form that carries more, which wasn't followed.", "r2SCAN": 4.7, "PBEsol": 4.02, "RPBE": 3.75}, {"member": "8 GPa", "note": "In r²SCAN the path becomes unstable at about 15.7% strain and 5.09 GPa, which is 98% of its highest stress, by a soft phonon at q = (0.5, 0.5, 0.5). Beyond that the crystal would leave this path. It may fail there, or turn into a less symmetric form that carries more, which wasn't followed.", "r2SCAN": 5.22, "PBEsol": 4.59, "RPBE": 4.34}], "agreement": {"margin": 0.2, "all methods": {"on_each_member's_sign": {"agree": 4, "disagree": 0}, "on_each_pair's_order": {"agree": 6, "disagree": 0}}, "PBEsol against r2SCAN": {"on_each_member's_sign": {"agree": 4, "disagree": 0}, "on_each_pair's_order": {"agree": 6, "disagree": 0}, "mean_difference": -0.73, "mean_absolute_difference_as_percent_of_the_mean_size": 16.3, "mean_absolute_difference_in_changes_between_members_as_percent_of_their_mean_size": 14.2}, "RPBE against r2SCAN": {"on_each_member's_sign": {"agree": 4, "disagree": 0}, "on_each_pair's_order": {"agree": 6, "disagree": 0}, "mean_difference": -1.02, "mean_absolute_difference_as_percent_of_the_mean_size": 22.7, "mean_absolute_difference_in_changes_between_members_as_percent_of_their_mean_size": 19.2}}}, {"quantity": "the strain at the peak, in per cent", "methods_and_checks": [{"for": ["-2 GPa", "4 GPa", "8 GPa"], "about": "The ideal strength is the first peak of the true stress against the engineering strain, along a path that keeps the cell's periodicity and the symmetry that the load leaves. It is an upper bound for a crystal with no defects, and real ones usually fail far below it. Each functional followed its own path in VASP 6.6.1 (a patched build). Values of this sort haven't been checked against measurements."}, {"for": ["0 GPa"], "about": "The ideal strength is the first peak of the true stress against the engineering strain, along a path that keeps the cell's periodicity and the symmetry that the load leaves. It is an upper bound for a crystal with no defects, and real ones usually fail far below it. Each functional followed its own path in VASP 6.6.1 (a patched build). On the cases calculated so far, the main method missed its check against published measurements, most of them taken from abstracts or at second hand: a crystal's lowest limit in shear differed from the stress at an indenter's first pop-in by 38% (1.9 GPa) at the median of 22 crystals, and was the higher in 12, and the order was right in 83% of the pairs whose measurements differ by over 30%."}], "members": [{"member": "-2 GPa", "note": "In r²SCAN the path becomes unstable at about 15.3% strain and 3.59 GPa, which is 94% of its highest stress, by a soft phonon at q = (0.5, 0.5, 0.5). Beyond that the crystal would leave this path. It may fail there, or turn into a less symmetric form that carries more, which wasn't followed.", "r2SCAN": 19.2, "PBEsol": 19.6, "RPBE": 19.8}, {"member": "0 GPa", "note": "In r²SCAN the path becomes unstable at about 15.3% strain and 3.93 GPa, which is 95% of its highest stress, by a soft phonon at q = (0.5, 0.5, 0.5). Beyond that the crystal would leave this path. It may fail there, or turn into a less symmetric form that carries more, which wasn't followed.", "r2SCAN": 19.0, "PBEsol": 19.5, "RPBE": 19.6}, {"member": "4 GPa", "note": "In r²SCAN the path becomes unstable at about 15.5% strain and 4.56 GPa, which is 97% of its highest stress, by a soft phonon at q = (0.5, 0.5, 0.5). Beyond that the crystal would leave this path. It may fail there, or turn into a less symmetric form that carries more, which wasn't followed.", "r2SCAN": 17.5, "PBEsol": 19.2, "RPBE": 19.3}, {"member": "8 GPa", "note": "In r²SCAN the path becomes unstable at about 15.7% strain and 5.09 GPa, which is 98% of its highest stress, by a soft phonon at q = (0.5, 0.5, 0.5). Beyond that the crystal would leave this path. It may fail there, or turn into a less symmetric form that carries more, which wasn't followed.", "r2SCAN": 17.5, "PBEsol": 18.8, "RPBE": 19.0}], "agreement": {"margin": 2.0, "all methods": {"on_each_member's_sign": {"agree": 4, "disagree": 0}, "on_each_pair's_order": {"agree": 0, "disagree": 0, "too_close_to_tell": 6}}, "PBEsol against r2SCAN": {"on_each_member's_sign": {"agree": 4, "disagree": 0}, "on_each_pair's_order": {"agree": 0, "disagree": 0, "too_close_to_tell": 6}, "mean_difference": 0.975, "mean_absolute_difference_as_percent_of_the_mean_size": 5.3, "mean_absolute_difference_in_changes_between_members_as_percent_of_their_mean_size": null}, "RPBE against r2SCAN": {"on_each_member's_sign": {"agree": 4, "disagree": 0}, "on_each_pair's_order": {"agree": 0, "disagree": 0, "too_close_to_tell": 6}, "mean_difference": 1.13, "mean_absolute_difference_as_percent_of_the_mean_size": 6.1, "mean_absolute_difference_in_changes_between_members_as_percent_of_their_mean_size": null}}}]}